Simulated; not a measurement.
{"formula": "Y4Mg7Si6", "space_group": "C2/m", "property": "plasma frequency and Fermi velocity", "method": {"name": "r²SCAN", "program": "The DFT code and BoltzTraP2 26.3.1", "known_error": "In our tests on 28 metals, its plasma frequencies missed the measured ones by 13% in the median and were mostly too high, most of all in the magnets Fe and FeSn, at 1.7 and 2.6 times the measured."}, "notes": ["BoltzTraP2 interpolated the bands from 448 irreducible k-points. The sums over the Fermi surface are at 300 K, without spin–orbit coupling. The plasma frequency is Drude's, unscreened. All electrons are taken to have one mean free path λ, which isn't calculated. Correlations that make electrons heavier are left out."], "structure": {"cell": {"a": 16.231, "b": 4.318, "c": 12.197, "beta": 122.12}, "sites": [["Y", "4i", 0.1307, 0, 0.339], ["Y", "4i", 0.2329, 0, 0.1145], ["Mg", "2a", 0, 0, 0], ["Mg", "4i", 0.1907, 0, 0.6521], ["Mg", "4i", 0.4361, 0, 0.1016], ["Mg", "4i", 0.4585, 0, 0.3597], ["Si", "4i", 0.1133, 0, 0.8167], ["Si", "4i", 0.3512, 0, 0.4808], ["Si", "4i", 0.3785, 0, 0.846]], "relaxed_in": "r²SCAN", "starting_structure": "a guess, made by putting other elements into a known structure and scaling its cell"}, "values": {"plasma_frequency_eV": 2.35, "rms_fermi_velocity_1e5_m_per_s": 3.41, "resistivity_times_mean_free_path_1e-16_ohm_m2": 33.4, "lowest_plasma_frequency_eV": 1.71, "highest_plasma_frequency_eV": 3.01, "resistivity_times_mean_free_path_along_best_axis_1e-16_ohm_m2": 22.6, "resistivity_times_mean_free_path_along_worst_axis_1e-16_ohm_m2": 56.0}, "ground_state": {"method": "r²SCAN", "program": "dft", "energy_above_hull_meV_per_atom": 52, "magnetic_order": "none"}, "notes_on_the_results": {"notes": ["The plasma frequency is 3.01 eV along b, 2.14 at 15° from c and 1.71 at 15° from the normal to the bc plane, with a root mean square of 2.35. On their own k-mesh, these sums have 0.39 states per eV and atom at the Fermi level.", "The resistivity times λ is 22.6 × 10⁻¹⁶ Ω m² along b, 36.1 at 19° from c and 56.0 at 19° from the normal to the bc plane, with a harmonic mean of 33.4."]}, "run_times": {"this_property": ["r²SCAN single point with band energies, 5 runs (17 atoms, 144 k-points): from 12 s (bands at 64 k-points) to 35 s (bands at 320 k-points) on 16 vCPUs (AMD EPYC), summing to 1.9 min.", "BoltzTraP2, band interpolation and Boltzmann transport, 3 runs (17 atoms, 5 bands): from 3 s (64 irreducible k-points) to 3 s (448 irreducible k-points) on 4 vCPUs (AMD EPYC), summing to 9 s.", "Together these used 30 vCPU-minutes."]}}